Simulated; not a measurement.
{"material": "I-4 Cu₂ZnGeTe₄(100) on I4/m Ga₂Te₅(121)", "family": "junctions of semiconductors and insulators", "design": {"substrate": "Ga2Te5", "film": "Cu2ZnGeTe4", "fit": 1}, "method": "One abrupt interface between two stoichiometric slabs in vacuum, at 0 K, with the film strained to the substrate. Indices are on the axes of each space group's standard setting. Each crystal was relaxed beforehand in r²SCAN+rVV10 in VASP. The learned potential PET-MAD ranked its faces and endings, and with D3 chose the arrangement, and but for magnetic metals and some other magnets set the film's thinning and inner displacements and each slab's far face, which DFT holds as they are. r²SCAN+rVV10 in our DFT code (PAW, 480 eV, dipole correction) relaxed up to 6 Å on each side of the interface, and the same atoms of each slab alone, for up to three pairs of endings. The values are those of the pair with the highest work of separation less the cost of its two cuts, which is the potential's less what the bare slabs gain in DFT. Band edges are those of the unstrained bulk crystals in HSE06, plus any spin–orbit shift from r²SCAN in VASP, lined up by the atoms' potentials in each slab's middle, and followed to the interface along any field there.", "check_against_measurements": {"summary": "The valence offsets were compared with published measurements on 103 pairs, whatever face was measured, and the conduction offsets on 40, many of them derived from measured gaps. They were 0.91 and 0.93 eV off (root mean square). Half of the valence offsets were within 0.38 eV, but 19 missed by over 1 eV, and the worst by 3.9 eV. Sorted afterwards, those with a face that is said to be made neutral by a partly filled plane, or with a warning of a field, did no better than predicting no change, and those with a gap of over 6 eV were about 1.2 eV off. The work and the dipole are unchecked. About a fifth of the library was added after this comparison: most of its magnets, ordered alloys and semimetals, every crystal of over 24 atoms, and those with Pr, Nd or a noble gas.", "properties": {"valence offset": {"bar": "missed, with a mean error in a change of 0.92 eV, against a bar of 0.35 and 1.76 for predicting no change", "least_change_taken_as_resolved": "0.95 eV"}, "conduction offset": {"bar": "missed, with a mean error in a change of 0.70 eV, against a bar of 0.35 and 1.42 for predicting no change", "least_change_taken_as_resolved": "0.95 eV"}}}, "warnings": ["Spin–orbit coupling may close or invert Cu₂ZnGeTe₄'s gap, which these edges don't allow for, so they may be out by a few tenths of an eV.", "Nothing tests how far the two crystals would react in time, or whether this interface could be grown. Other faces, endings or oxygen contents can give very different values."], "caution": "Some of these results are doubtful; see the notes after them.", "substrate": {"formula": "Ga2Te5", "space_group": "I4/m", "lattice_lengths_A": [8.016, 8.016, 6.861], "face": "(121)", "cells_in_the_ending": 1, "outer_planes_before_relaxing": "Ga, Te at 0.3 Å, Te₃ at 0.8 Å, Te at 1.3 Å", "on_the_relaxed_bare_face": "each element's outermost atom lies at a depth of 0.0 Å for Te and 0.7 Å for Ga", "hse06_gap_eV": 1.5, "r2scan_rvv10_gap_without_spin_orbit_coupling_eV": 1.18, "spin_orbit_coupling_included": true, "bare_ionisation_energy_eV": 5.74, "bare_electron_affinity_eV": 4.24}, "film": {"formula": "Cu2ZnGeTe4", "space_group": "I-4", "lattice_lengths_A": [5.994, 5.994, 11.93], "face": "(100)", "cells_in_the_ending": 1, "outer_planes_before_relaxing": "Te₂, Cu₂ZnGe at 1.6 Å, Te₄ at 3.1 Å (the cut goes through a plane of Te₄, and leaves it partly filled, with Te₂)", "on_the_relaxed_bare_face": "each element's outermost atom lies at a depth of 0.0 Å for Te, 1.6 Å for Zn, 1.7 Å for Ge and 1.8 Å for Cu", "note": "The lattice lengths are the unstrained crystal's, and the bare levels the strained film's.", "hse06_gap_eV": 0.39, "r2scan_rvv10_gap_without_spin_orbit_coupling_eV": 0.04, "spin_orbit_coupling_included": true, "bare_ionisation_energy_eV": 4.66, "bare_electron_affinity_eV": 4.27}, "fit": "2 cells of Cu₂ZnGeTe₄(100) on 2 of Ga₂Te₅(121), with [010] along [11-3], in 138.8 Å² and 226 atoms; the film is strained by −0.8% and −2.2% in the plane and +1.9% along its normal", "values": {"valence_offset_eV": 0.37, "conduction_offset_eV": -0.74, "work_of_separation_J_per_m2": 0.27, "shortest_distance_across_A": 2.5, "interface_dipole_eV": -0.71, "alignment": "straddling (type I), with the lower conduction edge in Cu₂ZnGeTe₄ and the higher valence edge in Cu₂ZnGeTe₄"}, "standard_errors": {"work_of_separation_J_per_m2": 0.03, "valence_offset_eV": 0.06, "conduction_offset_eV": 0.06, "interface_dipole_eV": 0.2}, "definitions": {"valence_offset_eV": "The film's valence edge less the substrate's.", "conduction_offset_eV": "The film's conduction edge less the substrate's.", "work_of_separation_J_per_m2": "The energy to part the interface into two relaxed slabs, with the film still strained.", "shortest_distance_across_A": "The shortest distance between an atom of the substrate and one of the film.", "interface_dipole_eV": "How far joining raises the film's levels against the substrate's, from where a common vacuum level puts them.", "standard_errors": "Rough allowances for tied endings, a field in a slab, charge in r²SCAN's bands or a semimetal's gap on the k-mesh. They aren't statistical, and leave out the method's own error."}, "search": ["the learned potential PET-MAD, with D3's dispersion, relaxed 32 placings of 2 pairs of endings, and has a work of separation of 0.33 J/m² for this one", "Ga₂Te₅ ends, before relaxing and in one cell of its face, in Ga, Te at 0.3 Å, Te₃ at 0.8 Å, Te at 1.3 Å", "Cu₂ZnGeTe₄ ends, before relaxing and in one cell of its face, in Te₂, Cu₂ZnGe at 1.6 Å, Te₄ at 3.1 Å (the cut goes through a plane of Te₄, and leaves it partly filled, with Te₂)"], "other_endings": ["in the same DFT with Cu₂ZnGeTe₄ ending in another arrangement of the same planes, which ranks 0.02 J/m² behind: valence offset +0.25 eV, conduction offset −0.86 eV, dipole −0.31 eV and work of separation 0.33 J/m², with a bare ionisation energy of 5.18 eV for Cu₂ZnGeTe₄ and Cu–Te nearest across (its joined cell's furthest atom, of Te, moved 1.69 Å; less sure, for a rearranged joined cell)", "another pair of endings ties with the first, in this ranking or in the potential's alone, so its values could have come first"], "bonding": "shortest distance across 2.50 Å (Cu–Te, the film's atom first); contacts within 1.17 times their covalent radii and 0.7 Å of both atoms' shortest: Cu–Te 2.2 per nm² at 2.50–2.82 Å, Ge–Ga 0.7 per nm² at 2.60 Å, Te–Ga 0.7 per nm² at 2.64 Å, Te–Te 1.4 per nm² at 2.80–2.99 Å", "structure": {"cell_A": [[-5.329, 10.472, 0.0], [-7.922, -10.472, 0.0], [0.0, 0.0, 60.48]], "symbols": "Ga Te Te Te Te Te Ga Ga Te Te Te Te Te Ga Ga Te Te Te Te Te Ga Ga Te Te Te Te Te Ga Ga Te Te Te Te Te Ga Ga Te Te Te Te Te Ga Ga Te Te Te Te Te Ga Ga Te Te Te Te Te Ga Ga Te Te Te Te Te Ga Ga Te Te Te Te Te Ga Ga Te Te Te Te Te Ga Ga Te Te Te Te Te Ga Ga Te Te Te Te Te Ga Ga Te Te Te Te Te Ga Te Te Cu Cu Zn Ge Te Te Te Te Cu Cu Zn Ge Te Te Te Te Cu Cu Zn Ge Te Te Te Te Cu Cu Zn Ge Te Te Te Te Cu Cu Zn Ge Te Te Te Te Cu Cu Zn Ge Te Te Te Te Cu Cu Zn Ge Te Te Te Te Cu Cu Zn Ge Te Te Te Te Cu Cu Zn Ge Te Te Te Te Cu Cu Zn Ge Te Te Te Te Cu Cu Zn Ge Te Te Te Te Cu Cu Zn Ge Te Te Te Te Cu Cu Zn Ge Te Te Te Te Cu Cu Zn Ge Te Te Te Te Cu Cu Zn Ge Te Te Te Te Cu Cu Zn Ge Te Te", "substrate_atoms": 98, "positions_from_the_learned_potential_A": [[-8.05, -5.01, 7.71], [-10.44, -4.46, 7.0], [-3.81, 0.03, 7.43], [-0.94, 1.81, 7.75], [-5.25, 3.42, 7.57], [-5.69, 7.82, 8.09], [-9.64, -2.3, 8.25], [-4.53, 0.23, 9.9], [-0.58, 0.56, 10.22], [-8.65, -5.49, 10.66], [-4.85, 6.8, 10.82], [-10.28, -2.06, 10.86], [-3.79, 2.4, 11.25], [-7.68, -7.74, 11.57], [-9.46, -5.27, 13.16], [-4.15, 5.51, 13.46], [-12.2, -0.51, 13.82], [-3.07, 1.2, 13.95], [-8.5, -7.56, 14.08], [-8.62, -3.11, 14.44], [-11.23, -2.8, 14.74], [-13.01, -0.33, 16.33], [-9.0, -0.02, 16.64], [-2.5, 4.42, 17.0], [-7.92, -4.34, 17.13], [-4.13, 7.85, 17.26], [-5.55, 1.82, 17.62], [-1.54, 2.13, 17.92], [-3.31, 4.6, 19.51], [-5.92, 4.91, 19.81], [-7.35, -1.11, 20.18], [-4.85, 0.6, 20.31], [-2.35, 2.32, 20.43], [-10.4, -3.71, 20.8], [-5.09, 7.07, 21.1], [-8.18, -0.99, 22.71], [-10.79, -0.67, 23.03], [-4.22, 3.77, 23.13], [-9.59, -4.9, 23.45], [-7.16, -3.23, 23.63], [-0.7, 1.14, 24.05], [-3.3, 1.54, 24.15], [-4.96, 4.08, 25.62], [-8.87, -5.91, 26.24], [-8.77, -1.69, 27.89], [-6.44, -0.08, 26.72], [-4.08, 1.81, 26.62], [-4.08, 6.34, 26.56], [-8.22, -4.2, 28.25], [-6.76, 5.46, 7.71], [-3.81, -4.46, 7.0], [-10.44, 0.03, 7.43], [-7.57, 1.81, 7.75], [-6.55, -7.05, 7.57], [-6.99, -2.65, 8.09], [-3.02, -2.3, 8.25], [-11.16, 0.23, 9.9], [-7.21, 0.56, 10.22], [-7.35, 4.99, 10.66], [-6.14, -3.67, 10.82], [-3.65, -2.06, 10.86], [-10.42, 2.4, 11.25], [-6.39, 2.73, 11.57], [-8.16, 5.2, 13.16], [-5.44, -4.96, 13.46], [-5.57, -0.51, 13.82], [-9.7, 1.2, 13.95], [-7.2, 2.92, 14.08], [-7.33, 7.36, 14.44], [-4.61, -2.8, 14.74], [-6.39, -0.33, 16.33], [-2.37, -0.02, 16.64], [-9.12, 4.42, 17.0], [-6.63, 6.14, 17.13], [-5.42, -2.62, 17.26], [-6.85, -8.65, 17.62], [-8.16, 2.13, 17.92], [-4.61, -5.87, 19.51], [-7.22, -5.56, 19.81], [-6.05, 9.36, 20.18], [-11.47, 0.6, 20.31], [-8.98, 2.32, 20.43], [-3.77, -3.71, 20.8], [-6.39, -3.4, 21.1], [-1.54, -0.94, 22.67], [-4.15, -0.66, 22.98], [-5.57, -6.69, 23.72], [-8.39, 5.46, 23.51], [-5.93, 7.24, 23.59], [-7.39, 1.06, 24.24], [-10.05, 1.39, 24.51], [-6.32, -6.62, 26.32], [-7.62, 4.2, 26.0], [-2.64, -2.04, 26.76], [-5.54, 10.14, 26.73], [-10.88, 1.42, 27.02], [-5.57, -4.76, 28.28], [-6.59, 6.2, 27.36], [-7.54, -0.09, 53.25], [-8.45, -2.75, 53.48], [-4.4, 3.76, 51.07], [-10.0, -2.89, 51.56], [-9.43, 1.25, 51.79], [-7.78, 4.63, 51.98], [-3.52, 5.88, 50.35], [-5.04, 1.56, 50.33], [-7.49, -5.99, 50.25], [-8.82, 3.09, 50.09], [-5.56, -6.7, 48.76], [-6.83, 2.42, 48.69], [-5.64, 6.4, 48.76], [-9.51, -5.41, 48.7], [-7.54, 0.47, 47.25], [-8.87, -3.38, 47.2], [-6.17, 4.35, 47.18], [-2.26, 3.08, 47.13], [-4.22, 3.75, 45.67], [-10.83, -2.79, 45.67], [-9.53, 1.12, 45.68], [-8.2, 5.05, 45.66], [-3.58, 5.7, 44.19], [-4.9, 1.86, 44.14], [-7.46, -6.12, 44.12], [-8.88, 3.08, 44.07], [-5.51, -6.72, 42.62], [-6.87, 2.44, 42.62], [-5.56, 6.36, 42.62], [-9.5, -5.42, 42.61], [-7.54, 0.47, 41.14], [-8.87, -3.38, 41.09], [-6.17, 4.35, 41.07], [-2.26, 3.08, 41.02], [-4.22, 3.75, 39.56], [-10.83, -2.79, 39.56], [-9.53, 1.12, 39.57], [-8.2, 5.05, 39.55], [-3.58, 5.7, 38.08], [-4.9, 1.86, 38.03], [-7.46, -6.12, 38.01], [-8.88, 3.08, 37.96], [-5.51, -6.72, 36.51], [-6.87, 2.44, 36.51], [-5.56, 6.36, 36.51], [-9.5, -5.42, 36.5], [-7.54, 0.47, 35.03], [-8.87, -3.38, 34.98], [-6.17, 4.35, 34.96], [-2.26, 3.08, 34.91], [-4.21, 3.76, 33.39], [-10.81, -2.74, 33.47], [-9.52, 1.12, 33.46], [-8.2, 5.07, 33.45], [-3.38, 5.74, 31.98], [-4.83, 1.76, 31.88], [-7.45, -6.17, 31.94], [-9.01, 3.16, 31.84], [-5.38, -5.94, 30.48], [-6.76, 2.94, 30.84], [-5.4, 6.58, 30.53], [-9.33, -5.42, 30.25], [-5.75, 4.43, 29.14], [-1.85, 2.82, 29.03], [-4.88, -5.33, 53.25], [-11.12, 2.49, 53.48], [-1.73, -1.48, 51.07], [-7.34, -8.13, 51.56], [-6.76, -3.98, 51.79], [-5.11, -0.61, 51.98], [-0.85, 0.65, 50.35], [-7.71, 6.79, 50.33], [-10.16, -0.75, 50.25], [-6.15, -2.15, 50.09], [-8.22, -1.46, 48.76], [-4.17, -2.82, 48.69], [-2.98, 1.17, 48.76], [-12.18, -0.18, 48.7], [-4.87, -4.77, 47.25], [-11.53, 1.86, 47.2], [-3.5, -0.89, 47.18], [-4.92, 8.31, 47.13], [-1.55, -1.48, 45.67], [-8.17, -8.03, 45.67], [-6.86, -4.11, 45.68], [-5.54, -0.18, 45.66], [-0.91, 0.47, 44.19], [-7.57, 7.09, 44.14], [-10.13, -0.89, 44.12], [-6.22, -2.16, 44.07], [-8.18, -1.48, 42.62], [-4.21, -2.79, 42.62], [-2.9, 1.12, 42.62], [-12.16, -0.18, 42.61], [-4.87, -4.77, 41.14], [-11.53, 1.86, 41.09], [-3.5, -0.89, 41.07], [-4.92, 8.31, 41.02], [-1.55, -1.48, 39.56], [-8.17, -8.03, 39.56], [-6.86, -4.11, 39.57], [-5.54, -0.18, 39.55], [-0.91, 0.47, 38.08], [-7.57, 7.09, 38.03], [-10.13, -0.89, 38.01], [-6.22, -2.16, 37.96], [-8.18, -1.48, 36.51], [-4.21, -2.79, 36.51], [-2.9, 1.12, 36.51], [-12.16, -0.18, 36.5], [-4.87, -4.77, 35.03], [-11.53, 1.86, 34.98], [-3.5, -0.89, 34.96], [-4.92, 8.31, 34.91], [-1.6, -1.6, 33.46], [-8.19, -8.08, 33.49], [-6.89, -4.16, 33.46], [-5.56, -0.22, 33.43], [-0.88, 0.38, 32.09], [-7.64, 7.05, 31.85], [-10.17, -0.81, 31.92], [-6.33, -2.19, 31.8], [-8.29, -1.43, 30.34], [-4.41, -3.23, 30.37], [-2.78, 0.86, 30.41], [-12.03, 0.48, 30.42], [-4.03, -1.09, 29.0], [-4.52, 8.66, 29.13]], "relaxed_positions_A": [[-8.05, -5.01, 7.71], [-10.44, -4.46, 7.0], [-3.81, 0.03, 7.43], [-0.94, 1.81, 7.75], [-5.25, 3.42, 7.57], [-5.69, 7.82, 8.09], [-9.64, -2.3, 8.25], [-4.53, 0.23, 9.9], [-0.58, 0.56, 10.22], [-8.65, -5.49, 10.66], [-4.85, 6.8, 10.82], [-10.28, -2.06, 10.86], [-3.79, 2.4, 11.25], [-7.68, -7.74, 11.57], [-9.46, -5.27, 13.16], [-4.15, 5.51, 13.46], [-12.2, -0.51, 13.82], [-3.07, 1.2, 13.95], [-8.5, -7.56, 14.08], [-8.62, -3.11, 14.44], [-11.23, -2.8, 14.74], [-13.01, -0.33, 16.33], [-9.0, -0.02, 16.64], [-2.5, 4.42, 17.0], [-7.92, -4.34, 17.13], [-4.13, 7.85, 17.26], [-5.55, 1.82, 17.62], [-1.54, 2.13, 17.92], [-3.31, 4.6, 19.51], [-5.92, 4.91, 19.81], [-7.35, -1.11, 20.18], [-4.85, 0.6, 20.31], [-2.35, 2.32, 20.43], [-10.4, -3.71, 20.8], [-5.09, 7.07, 21.1], [-8.17, -0.99, 22.7], [-10.77, -0.67, 23.03], [-4.24, 3.78, 23.14], [-9.59, -4.89, 23.48], [-7.16, -3.24, 23.64], [-0.69, 1.16, 24.04], [-3.29, 1.56, 24.16], [-4.99, 4.07, 25.64], [-8.84, -5.92, 26.22], [-8.76, -1.69, 27.91], [-6.47, -0.09, 26.72], [-4.09, 1.79, 26.64], [-4.09, 6.33, 26.59], [-8.21, -4.21, 28.25], [-6.76, 5.46, 7.71], [-3.81, -4.46, 7.0], [-10.44, 0.03, 7.43], [-7.57, 1.81, 7.75], [-6.55, -7.05, 7.57], [-6.99, -2.65, 8.09], [-3.02, -2.3, 8.25], [-11.16, 0.23, 9.9], [-7.21, 0.56, 10.22], [-7.35, 4.99, 10.66], [-6.14, -3.67, 10.82], [-3.65, -2.06, 10.86], [-10.42, 2.4, 11.25], [-6.39, 2.73, 11.57], [-8.16, 5.2, 13.16], [-5.44, -4.96, 13.46], [-5.57, -0.51, 13.82], [-9.7, 1.2, 13.95], [-7.2, 2.92, 14.08], [-7.33, 7.36, 14.44], [-4.61, -2.8, 14.74], [-6.39, -0.33, 16.33], [-2.37, -0.02, 16.64], [-9.12, 4.42, 17.0], [-6.63, 6.14, 17.13], [-5.42, -2.62, 17.26], [-6.85, -8.65, 17.62], [-8.16, 2.13, 17.92], [-4.61, -5.87, 19.51], [-7.22, -5.56, 19.81], [-6.05, 9.36, 20.18], [-11.47, 0.6, 20.31], [-8.98, 2.32, 20.43], [-3.77, -3.71, 20.8], [-6.39, -3.4, 21.1], [-1.55, -0.94, 22.68], [-4.16, -0.64, 22.98], [-5.55, -6.71, 23.72], [-8.39, 5.44, 23.48], [-5.95, 7.23, 23.58], [-7.38, 1.05, 24.23], [-10.03, 1.39, 24.51], [-6.31, -6.62, 26.31], [-7.65, 4.21, 26.0], [-2.61, -2.02, 26.76], [-5.52, 10.15, 26.73], [-10.87, 1.42, 27.01], [-5.57, -4.74, 28.27], [-6.61, 6.19, 27.38], [-7.54, -0.09, 53.25], [-8.46, -2.75, 53.47], [-4.4, 3.75, 51.07], [-10.01, -2.9, 51.55], [-9.43, 1.25, 51.79], [-7.78, 4.63, 51.97], [-3.52, 5.88, 50.34], [-5.04, 1.56, 50.33], [-7.5, -5.99, 50.25], [-8.82, 3.08, 50.08], [-5.56, -6.7, 48.76], [-6.84, 2.41, 48.68], [-5.64, 6.4, 48.76], [-9.52, -5.42, 48.7], [-7.54, 0.47, 47.24], [-8.87, -3.38, 47.19], [-6.17, 4.35, 47.17], [-2.26, 3.08, 47.12], [-4.22, 3.75, 45.67], [-10.84, -2.8, 45.67], [-9.53, 1.12, 45.67], [-8.2, 5.05, 45.66], [-3.58, 5.7, 44.19], [-4.91, 1.86, 44.14], [-7.47, -6.13, 44.12], [-8.88, 3.08, 44.07], [-5.52, -6.72, 42.61], [-6.88, 2.44, 42.61], [-5.57, 6.36, 42.62], [-9.5, -5.42, 42.6], [-7.54, 0.47, 41.13], [-8.87, -3.38, 41.08], [-6.17, 4.35, 41.06], [-2.26, 3.08, 41.01], [-4.22, 3.75, 39.56], [-10.84, -2.8, 39.56], [-9.53, 1.12, 39.56], [-8.2, 5.05, 39.55], [-3.58, 5.7, 38.08], [-4.91, 1.86, 38.03], [-7.47, -6.13, 38.01], [-8.88, 3.08, 37.96], [-5.52, -6.72, 36.5], [-6.88, 2.44, 36.5], [-5.57, 6.36, 36.51], [-9.5, -5.42, 36.49], [-7.54, 0.47, 35.02], [-8.87, -3.38, 34.97], [-6.17, 4.35, 34.95], [-2.26, 3.08, 34.9], [-4.21, 3.75, 33.39], [-10.81, -2.72, 33.48], [-9.51, 1.14, 33.45], [-8.2, 5.06, 33.44], [-3.37, 5.74, 32.01], [-4.83, 1.75, 31.9], [-7.47, -6.19, 31.92], [-9.03, 3.18, 31.81], [-5.4, -5.88, 30.49], [-6.76, 2.93, 30.88], [-5.38, 6.58, 30.56], [-9.37, -5.41, 30.25], [-5.77, 4.43, 29.17], [-1.89, 2.82, 29.03], [-4.88, -5.33, 53.25], [-11.12, 2.48, 53.47], [-1.74, -1.48, 51.07], [-7.34, -8.13, 51.55], [-6.77, -3.99, 51.79], [-5.12, -0.61, 51.97], [-0.85, 0.65, 50.34], [-7.71, 6.79, 50.33], [-10.16, -0.75, 50.25], [-6.16, -2.15, 50.08], [-8.23, -1.47, 48.76], [-4.17, -2.82, 48.68], [-2.98, 1.16, 48.76], [-12.18, -0.18, 48.7], [-4.87, -4.77, 47.24], [-11.53, 1.86, 47.19], [-3.5, -0.89, 47.17], [-4.92, 8.31, 47.12], [-1.56, -1.48, 45.67], [-8.17, -8.03, 45.67], [-6.86, -4.11, 45.67], [-5.54, -0.19, 45.66], [-0.91, 0.47, 44.19], [-7.57, 7.09, 44.14], [-10.13, -0.89, 44.12], [-6.22, -2.16, 44.07], [-8.18, -1.48, 42.61], [-4.21, -2.8, 42.61], [-2.9, 1.12, 42.62], [-12.17, -0.19, 42.6], [-4.87, -4.77, 41.13], [-11.53, 1.86, 41.08], [-3.5, -0.89, 41.06], [-4.92, 8.31, 41.01], [-1.56, -1.48, 39.56], [-8.17, -8.03, 39.56], [-6.86, -4.11, 39.56], [-5.54, -0.19, 39.55], [-0.91, 0.47, 38.08], [-7.57, 7.09, 38.03], [-10.13, -0.89, 38.01], [-6.22, -2.16, 37.96], [-8.18, -1.48, 36.5], [-4.21, -2.8, 36.5], [-2.9, 1.12, 36.51], [-12.17, -0.19, 36.49], [-4.87, -4.77, 35.02], [-11.53, 1.86, 34.97], [-3.5, -0.89, 34.95], [-4.92, 8.31, 34.9], [-1.6, -1.59, 33.46], [-8.2, -8.08, 33.48], [-6.9, -4.18, 33.46], [-5.57, -0.24, 33.43], [-0.86, 0.38, 32.08], [-7.64, 7.06, 31.85], [-10.15, -0.81, 31.94], [-6.33, -2.22, 31.79], [-8.29, -1.45, 30.36], [-4.41, -3.24, 30.36], [-2.8, 0.84, 30.42], [-11.99, 0.5, 30.42], [-4.02, -1.12, 29.01], [-4.51, 8.66, 29.12]], "largest_force_eV_per_A": 0.027}, "notes_on_the_results": {"known_limit": "Our DFT code often warns that a k-mesh, which is shifted off Γ, lacks the crystal's symmetry. For 107 bulk crystals with that warning, the HSE06 gaps were within 0.1 eV of VASP's. Its effect on the slabs is untested. ", "warnings": ["Cu₂ZnGeTe₄'s bare levels, and so the dipole, are those of its partly filled plane, and may be far from a real surface's. So may the line-up, where the crystals hardly bond.", "The joined cell has next to no gap in r²SCAN, so the offsets depend on how the states there are filled.", "The joined cell has rearranged, moving an atom of Te in Ga₂Te₅ by 1.4 Å, and another search could end elsewhere.", "Alone, the slab of Cu₂ZnGeTe₄ has rearranged, moving an atom of Cu by 1.2 Å. Its bare levels are that slab's, and the work is measured against it."]}, "run_times": ["structure search with the learned potential PET-MAD and D3 (226 atoms): 654 s on 16 vCPUs (AMD EPYC).", "r²SCAN+rVV10 potentials and edges of a bulk crystal in our DFT code, 2 runs (7 to 8 atoms): 7 to 10 s each on 16 vCPUs (AMD EPYC, Intel Xeon).", "HSE06 band edges of a bulk crystal in our DFT code, 2 runs (7 to 8 atoms): 8 to 16 s each on 16 vCPUs (AMD EPYC).", "r²SCAN+rVV10 relaxation of a slab in our DFT code, 5 runs (98 to 226 atoms): 189 to 1,503 s each on 16 vCPUs (AMD EPYC, Intel Xeon).", "r²SCAN+rVV10 single point of a slab in our DFT code, 5 runs (98 to 226 atoms): 87 to 962 s each on 16 vCPUs (AMD EPYC, Intel Xeon)."]}